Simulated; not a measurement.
{"material": "P-1 Nb₂Se₉(010) on P-4m2 AlGaAs₂(100) [zincblende (110)]", "family": "junctions of semiconductors and insulators", "design": {"substrate": "AlGaAs2", "film": "Nb2Se9", "fit": 1}, "method": "One abrupt interface between two stoichiometric slabs in vacuum, at 0 K, with the film strained to the substrate. Indices are on the axes of each space group's standard setting. Each crystal was relaxed beforehand in r²SCAN+rVV10 in VASP. The learned potential PET-MAD ranked its faces and endings, and with D3 chose the arrangement, and but for magnetic metals and some other magnets set the film's thinning and inner displacements and each slab's far face, which DFT holds as they are. r²SCAN+rVV10 in our DFT code (PAW, 480 eV, dipole correction) relaxed up to 6 Å on each side of the interface, and the same atoms of each slab alone, for up to three pairs of endings. The values are those of the pair with the highest work of separation less the cost of its two cuts, which is the potential's less what the bare slabs gain in DFT. Band edges are those of the unstrained bulk crystals in HSE06, plus any spin–orbit shift from r²SCAN in VASP, lined up by the atoms' potentials in each slab's middle, and followed to the interface along any field there.", "check_against_measurements": {"summary": "The valence offsets were compared with published measurements on 103 pairs, whatever face was measured, and the conduction offsets on 40, many of them derived from measured gaps. They were 0.91 and 0.93 eV off (root mean square). Half of the valence offsets were within 0.38 eV, but 19 missed by over 1 eV, and the worst by 3.9 eV. Sorted afterwards, those with a face that is said to be made neutral by a partly filled plane, or with a warning of a field, did no better than predicting no change, and those with a gap of over 6 eV were about 1.2 eV off. The work and the dipole are unchecked. About a fifth of the library was added after this comparison: most of its magnets, ordered alloys and semimetals, every crystal of over 24 atoms, and those with Pr, Nd or a noble gas.", "properties": {"valence offset": {"bar": "missed, with a mean error in a change of 0.92 eV, against a bar of 0.35 and 1.76 for predicting no change", "least_change_taken_as_resolved": "0.95 eV"}, "conduction offset": {"bar": "missed, with a mean error in a change of 0.70 eV, against a bar of 0.35 and 1.42 for predicting no change", "least_change_taken_as_resolved": "0.95 eV"}}}, "warnings": ["Under this face, AlGaAs₂'s ordered cell has planes with unlike shares of Ga and Al, where a random alloy's are alike. So its bare levels and the values belong to this ordering and ending, and needn't be the alloy's.", "AlGaAs₂ is a small ordered cell, which stands for a crystal whose mixed atoms are usually disordered. Its gap and band edges may differ from a random one's by a few tenths of an eV.", "Nothing tests how far the two crystals would react in time, or whether this interface could be grown. Other faces, endings or oxygen contents can give very different values."], "caution": "Some of these results are doubtful; see the notes after them.", "substrate": {"formula": "AlGaAs2", "space_group": "P-4m2", "lattice_lengths_A": [3.996, 3.996, 5.672], "face": "(100)", "cells_in_the_ending": 1, "outer_planes_before_relaxing": "AlAs, GaAs at 2.0 Å", "on_the_relaxed_bare_face": "each element's outermost atom lies at a depth of 0.0 Å for As, 0.7 Å for Al and 2.1 Å for Ga", "hse06_gap_eV": 1.75, "r2scan_rvv10_gap_without_spin_orbit_coupling_eV": 1.46, "spin_orbit_coupling_included": true, "bare_ionisation_energy_eV": 5.42, "bare_electron_affinity_eV": 3.67}, "film": {"formula": "Nb2Se9", "space_group": "P-1", "lattice_lengths_A": [8.204, 8.385, 8.469], "face": "(010)", "cells_in_the_ending": 1, "outer_planes_before_relaxing": "Se, Se at 0.6 Å, NbSe at 1.0 Å, Se₄ at 2.4 Å", "on_the_relaxed_bare_face": "each element's outermost atom lies at a depth of 0.0 Å for Se and 1.7 Å for Nb", "note": "The lattice lengths are the unstrained crystal's, and the bare levels the strained film's.", "hse06_gap_eV": 1.49, "r2scan_rvv10_gap_without_spin_orbit_coupling_eV": 0.92, "spin_orbit_coupling_included": true, "bare_ionisation_energy_eV": 5.79, "bare_electron_affinity_eV": 4.3}, "fit": "2 cells of Nb₂Se₉(010) on 6 of AlGaAs₂(100), with [101] along [001], in 136.0 Å² and 276 atoms; the film is strained by +0.9% and −2.8% in the plane and +0.9% along its normal", "values": {"valence_offset_eV": -0.28, "conduction_offset_eV": -0.54, "work_of_separation_J_per_m2": 0.7, "shortest_distance_across_A": 2.4, "interface_dipole_eV": 0.09, "alignment": "staggered (type II), with the lower conduction edge in Nb₂Se₉ and the higher valence edge in AlGaAs₂"}, "standard_errors": {}, "definitions": {"valence_offset_eV": "The film's valence edge less the substrate's.", "conduction_offset_eV": "The film's conduction edge less the substrate's.", "work_of_separation_J_per_m2": "The energy to part the interface into two relaxed slabs, with the film still strained.", "shortest_distance_across_A": "The shortest distance between an atom of the substrate and one of the film.", "interface_dipole_eV": "How far joining raises the film's levels against the substrate's, from where a common vacuum level puts them."}, "search": ["the learned potential PET-MAD, with D3's dispersion, relaxed 32 placings of 2 pairs of endings, and has a work of separation of 0.62 J/m² for this one", "AlGaAs₂ ends, before relaxing and in one cell of its face, in AlAs, GaAs at 2.0 Å", "Nb₂Se₉ ends, before relaxing and in one cell of its face, in Se, Se at 0.6 Å, NbSe at 1.0 Å, Se₄ at 2.4 Å", "AlGaAs₂'s indices are on its ordered cell's axes, and its (100) is the (110) face of its parent zincblende"], "other_endings": ["in the same DFT with AlGaAs₂ ending in GaAs, AlAs at 2.0 Å, which ranks 0.25 J/m² behind: valence offset −0.33 eV, conduction offset −0.60 eV, dipole −0.05 eV and work of separation 0.45 J/m², with a bare ionisation energy of 5.51 eV for AlGaAs₂ and Se–Ga nearest across (its joined cell's furthest atom, of Se, moved 1.05 Å; less sure, for next to no gap in the joined cell and states deep in a bare slab's gap)"], "bonding": "shortest distance across 2.40 Å (Se–As, the film's atom first); contacts within 1.17 times their covalent radii and 0.7 Å of both atoms' shortest: Se–As 1.5 per nm² at 2.40–2.41 Å, Se–Al 4.4 per nm² at 2.42–2.61 Å, Nb–As 1.5 per nm² at 2.67–2.83 Å", "structure": {"cell_A": [[0.0, 11.344, 0.0], [-11.988, 0.0, 0.0], [0.0, 0.0, 61.44]], "symbols": "Ga As Al As Ga As Al As Ga As Al As Ga As Al As Ga As Al As Ga As Al As Ga As Al As Ga As Al As Ga As Al As Ga As Al As Ga As Al As Ga As Al As Ga As Al As Ga As Al As Ga As Al As Ga As Al As Ga As Al As Ga As Al As Ga As Al As Ga As Al As Ga As Al As Ga As Al As Ga As Al As Ga As Al As Ga As Al As Ga As Al As Ga As Al As Ga As Al As Ga As Al As Ga As Al As Ga As Al As Ga As Al As Ga As Al As Ga As Al As Ga As Al As Ga As Al As Se Se Nb Se Se Se Se Se Nb Se Se Se Se Nb Se Se Se Se Se Nb Se Se Se Se Nb Se Se Se Se Se Nb Se Se Se Se Nb Se Se Se Se Se Nb Se Se Se Se Nb Se Se Se Se Se Nb Se Se Se Se Nb Se Se Se Se Se Nb Se Se Se Se Nb Se Se Se Se Se Nb Se Se Se Se Nb Se Se Se Se Se Nb Se Se Se Se Nb Se Se Se Se Se Nb Se Se Se Se Nb Se Se Se Se Se Nb Se Se Se Se Nb Se Se Se Se Se Nb Se Se Se Se Nb Se Se Se Se Se Nb Se Se", "substrate_atoms": 144, "positions_from_the_learned_potential_A": [[-7.99, 10.93, 7.25], [-6.0, 4.08, 6.55], [-5.99, 2.85, 8.69], [-7.99, 1.43, 8.8], [-7.99, 11.33, 10.8], [-5.99, 4.22, 10.76], [-5.99, 2.84, 12.78], [-7.99, 1.42, 12.78], [-7.99, 0.0, 14.78], [-5.99, 4.25, 14.78], [-5.99, 2.84, 16.78], [-7.99, 1.42, 16.78], [-7.99, 0.0, 18.77], [-5.99, 4.25, 18.77], [-5.99, 2.84, 20.77], [-7.99, 1.42, 20.77], [-7.99, 0.0, 22.77], [-5.99, 4.25, 22.77], [-6.01, 2.85, 24.81], [-8.01, 1.43, 24.76], [-7.96, 11.24, 26.67], [-6.0, 4.23, 26.85], [-5.74, 2.68, 28.77], [-7.78, 1.34, 28.62], [-7.99, 5.25, 7.25], [-6.0, 9.75, 6.55], [-5.99, 8.52, 8.69], [-7.99, 7.1, 8.8], [-7.99, 5.65, 10.8], [-5.99, 9.89, 10.76], [-5.99, 8.51, 12.78], [-7.99, 7.09, 12.78], [-7.99, 5.67, 14.78], [-5.99, 9.92, 14.78], [-5.99, 8.51, 16.78], [-7.99, 7.09, 16.78], [-7.99, 5.67, 18.77], [-5.99, 9.92, 18.77], [-5.99, 8.51, 20.77], [-7.99, 7.09, 20.77], [-7.99, 5.67, 22.77], [-5.99, 9.92, 22.77], [-5.99, 8.5, 24.78], [-7.97, 7.07, 24.78], [-8.01, 5.68, 26.83], [-5.94, 9.9, 26.8], [-6.4, 8.4, 28.71], [-8.18, 6.82, 28.94], [-4.0, 10.93, 7.25], [-2.0, 4.08, 6.55], [-2.0, 2.85, 8.69], [-4.0, 1.43, 8.8], [-3.99, 11.33, 10.8], [-2.0, 4.22, 10.76], [-2.0, 2.84, 12.78], [-4.0, 1.42, 12.78], [-4.0, 0.0, 14.78], [-2.0, 4.25, 14.78], [-2.0, 2.84, 16.78], [-4.0, 1.42, 16.78], [-4.0, 0.0, 18.77], [-2.0, 4.25, 18.77], [-2.0, 2.84, 20.77], [-4.0, 1.42, 20.77], [-4.0, 0.0, 22.77], [-2.0, 4.25, 22.77], [-2.0, 2.87, 24.81], [-4.01, 1.45, 24.75], [-3.97, 0.12, 26.82], [-2.0, 4.25, 26.86], [-1.78, 2.77, 28.86], [-3.76, 1.33, 28.9], [-4.0, 5.25, 7.25], [-2.0, 9.75, 6.55], [-2.0, 8.52, 8.69], [-4.0, 7.1, 8.8], [-3.99, 5.65, 10.8], [-2.0, 9.89, 10.76], [-2.0, 8.51, 12.78], [-4.0, 7.09, 12.78], [-4.0, 5.67, 14.78], [-2.0, 9.92, 14.78], [-2.0, 8.51, 16.78], [-4.0, 7.09, 16.78], [-4.0, 5.67, 18.77], [-2.0, 9.92, 18.77], [-2.0, 8.51, 20.77], [-4.0, 7.09, 20.77], [-4.0, 5.67, 22.77], [-2.0, 9.92, 22.77], [-1.97, 8.5, 24.73], [-3.98, 7.1, 24.72], [-4.04, 5.63, 26.67], [-1.98, 10.05, 26.61], [-2.08, 8.43, 28.33], [-4.2, 7.23, 28.52], [-0.0, 10.93, 7.25], [-9.99, 4.08, 6.55], [-9.99, 2.85, 8.69], [-0.0, 1.43, 8.8], [-11.98, 11.33, 10.8], [-9.99, 4.22, 10.76], [-9.99, 2.84, 12.78], [0.0, 1.42, 12.78], [0.0, 0.0, 14.78], [-9.99, 4.25, 14.78], [-9.99, 2.84, 16.78], [0.0, 1.42, 16.78], [0.0, 0.0, 18.77], [-9.99, 4.25, 18.77], [-9.99, 2.84, 20.77], [0.0, 1.42, 20.77], [0.0, 0.0, 22.77], [-9.99, 4.25, 22.77], [-10.02, 2.85, 24.78], [-0.01, 1.44, 24.75], [-11.92, 0.07, 26.79], [-10.02, 4.25, 26.79], [-9.95, 2.5, 28.49], [-11.88, 1.16, 28.92], [-0.0, 5.25, 7.25], [-9.99, 9.75, 6.55], [-9.99, 8.52, 8.69], [-0.0, 7.1, 8.8], [-11.98, 5.65, 10.8], [-9.99, 9.89, 10.76], [-9.99, 8.51, 12.78], [0.0, 7.09, 12.78], [0.0, 5.67, 14.78], [-9.99, 9.92, 14.78], [-9.99, 8.51, 16.78], [0.0, 7.09, 16.78], [0.0, 5.67, 18.77], [-9.99, 9.92, 18.77], [-9.99, 8.51, 20.77], [0.0, 7.09, 20.77], [0.0, 5.67, 22.77], [-9.99, 9.92, 22.77], [-9.97, 8.47, 24.74], [-11.97, 7.07, 24.79], [-0.04, 5.69, 26.87], [-9.99, 9.89, 26.7], [-9.95, 8.45, 28.68], [-0.11, 7.15, 28.92], [-1.11, 1.78, 54.89], [-1.55, 9.76, 54.09], [-2.71, 0.74, 53.23], [-2.59, 3.2, 53.79], [-4.54, 10.3, 52.94], [-10.13, 1.53, 52.22], [-11.83, 9.56, 52.46], [-1.85, 6.68, 52.36], [-2.41, 9.17, 51.64], [-5.05, 1.36, 52.4], [-1.72, 0.5, 51.07], [-9.57, 9.93, 50.11], [-1.1, 3.44, 50.03], [-8.9, 1.18, 49.95], [-3.67, 9.27, 49.26], [-11.24, 0.4, 49.15], [-1.39, 8.88, 49.23], [-6.69, 11.24, 49.07], [-3.2, 1.36, 47.89], [-2.39, 3.86, 47.76], [-9.66, 0.56, 47.4], [-10.56, 8.48, 46.72], [-0.17, 3.13, 46.5], [-1.08, 11.03, 45.84], [-2.35, 2.06, 45.48], [-1.57, 4.56, 45.33], [-4.05, 0.35, 44.17], [-3.36, 8.38, 44.0], [-11.48, 11.19, 44.09], [-1.07, 7.99, 43.98], [-1.85, 10.41, 43.26], [-3.65, 2.5, 43.22], [-1.16, 1.66, 43.1], [-8.94, 11.13, 41.78], [-0.43, 4.62, 41.66], [-2.24, 8.06, 41.62], [-3.03, 10.48, 40.91], [-10.59, 1.6, 40.8], [-0.74, 10.08, 40.88], [-0.05, 6.77, 40.72], [-2.55, 2.57, 39.55], [-7.74, 10.74, 39.41], [-3.02, 7.44, 39.05], [-9.92, 9.69, 38.37], [-5.52, 10.01, 38.15], [-0.44, 0.89, 37.49], [-1.71, 3.27, 37.13], [-0.92, 5.77, 36.98], [-3.4, 1.56, 35.82], [-2.71, 9.58, 35.66], [-10.83, 1.05, 35.74], [-0.45, 9.14, 35.54], [-1.19, 0.28, 34.96], [-9.0, 9.37, 34.84], [-0.54, 2.87, 34.81], [-2.58, 6.78, 33.5], [-5.05, 0.24, 31.8], [-1.72, 9.38, 33.24], [-2.2, 0.55, 32.56], [-4.3, 9.13, 32.17], [-11.96, 11.31, 32.66], [-11.58, 8.14, 32.23], [-1.22, 3.83, 31.0], [-1.36, 6.35, 31.35], [-2.36, 8.88, 30.76], [-9.47, 10.16, 30.52], [-7.11, 7.45, 54.89], [-7.55, 4.09, 54.09], [-8.7, 6.41, 53.23], [-8.59, 8.87, 53.79], [-10.53, 4.63, 52.94], [-4.13, 7.21, 52.22], [-5.84, 3.89, 52.46], [-7.85, 1.01, 52.36], [-8.41, 3.5, 51.64], [-11.04, 7.03, 52.4], [-7.71, 6.18, 51.07], [-3.58, 4.26, 50.11], [-7.09, 9.11, 50.03], [-2.91, 6.85, 49.95], [-9.67, 3.6, 49.26], [-5.25, 6.07, 49.15], [-7.38, 3.21, 49.23], [-0.7, 5.57, 49.07], [-9.19, 7.03, 47.89], [-8.38, 9.53, 47.76], [-3.66, 6.23, 47.4], [-4.57, 2.81, 46.72], [-6.16, 8.8, 46.5], [-7.08, 5.36, 45.84], [-8.35, 7.73, 45.48], [-7.56, 10.23, 45.33], [-10.04, 6.03, 44.17], [-9.35, 2.71, 44.0], [-5.49, 5.52, 44.09], [-7.06, 2.32, 43.98], [-7.85, 4.74, 43.26], [-9.64, 8.17, 43.22], [-7.16, 7.33, 43.1], [-2.95, 5.46, 41.78], [-6.43, 10.29, 41.66], [-8.24, 2.39, 41.62], [-9.02, 4.81, 40.91], [-4.6, 7.27, 40.8], [-6.73, 4.41, 40.88], [-6.05, 1.1, 40.72], [-8.55, 8.24, 39.55], [-1.74, 5.07, 39.41], [-9.01, 1.77, 39.05], [-3.92, 4.02, 38.37], [-11.51, 4.33, 38.15], [-6.43, 6.56, 37.49], [-7.7, 8.94, 37.13], [-6.91, 0.09, 36.98], [-9.39, 7.23, 35.82], [-8.71, 3.91, 35.66], [-4.84, 6.72, 35.74], [-6.44, 3.47, 35.36], [-7.22, 5.95, 34.89], [-3.0, 3.69, 34.85], [-6.49, 8.53, 34.77], [-8.31, 0.92, 33.51], [-11.28, 5.81, 32.82], [-7.8, 3.7, 33.11], [-8.48, 6.14, 32.56], [-10.41, 3.25, 32.7], [-6.15, 5.73, 32.54], [-5.83, 2.72, 31.4], [-7.25, 9.44, 30.97], [-7.48, 0.65, 31.24], [-9.07, 2.93, 30.81], [-3.5, 5.56, 30.06]], "relaxed_positions_A": [[-7.99, 10.93, 7.25], [-6.0, 4.08, 6.55], [-5.99, 2.85, 8.69], [-7.99, 1.43, 8.8], [-7.99, 11.33, 10.8], [-5.99, 4.22, 10.76], [-5.99, 2.84, 12.78], [-7.99, 1.42, 12.78], [-7.99, 0.0, 14.78], [-5.99, 4.25, 14.78], [-5.99, 2.84, 16.78], [-7.99, 1.42, 16.78], [-7.99, 0.0, 18.77], [-5.99, 4.25, 18.77], [-5.99, 2.84, 20.77], [-7.99, 1.42, 20.77], [-7.99, 0.0, 22.77], [-5.99, 4.25, 22.77], [-6.02, 2.85, 24.78], [-8.01, 1.43, 24.75], [-7.97, 11.23, 26.65], [-6.04, 4.36, 26.73], [-5.98, 2.94, 28.68], [-7.86, 1.44, 28.52], [-7.99, 5.25, 7.25], [-6.0, 9.75, 6.55], [-5.99, 8.52, 8.69], [-7.99, 7.1, 8.8], [-7.99, 5.65, 10.8], [-5.99, 9.89, 10.76], [-5.99, 8.51, 12.78], [-7.99, 7.09, 12.78], [-7.99, 5.67, 14.78], [-5.99, 9.92, 14.78], [-5.99, 8.51, 16.78], [-7.99, 7.09, 16.78], [-7.99, 5.67, 18.77], [-5.99, 9.92, 18.77], [-5.99, 8.51, 20.77], [-7.99, 7.09, 20.77], [-7.99, 5.67, 22.77], [-5.99, 9.92, 22.77], [-6.0, 8.5, 24.78], [-8.01, 7.09, 24.76], [-8.06, 5.76, 26.81], [-5.97, 9.85, 26.85], [-6.3, 8.4, 28.86], [-8.1, 6.81, 28.98], [-4.0, 10.93, 7.25], [-2.0, 4.08, 6.55], [-2.0, 2.85, 8.69], [-4.0, 1.43, 8.8], [-3.99, 11.33, 10.8], [-2.0, 4.22, 10.76], [-2.0, 2.84, 12.78], [-4.0, 1.42, 12.78], [-4.0, 0.0, 14.78], [-2.0, 4.25, 14.78], [-2.0, 2.84, 16.78], [-4.0, 1.42, 16.78], [-4.0, 0.0, 18.77], [-2.0, 4.25, 18.77], [-2.0, 2.84, 20.77], [-4.0, 1.42, 20.77], [-4.0, 0.0, 22.77], [-2.0, 4.25, 22.77], [-1.98, 2.87, 24.81], [-4.01, 1.46, 24.74], [-4.03, 0.04, 26.72], [-2.01, 4.23, 26.89], [-1.75, 2.81, 28.95], [-3.94, 1.6, 28.62], [-4.0, 5.25, 7.25], [-2.0, 9.75, 6.55], [-2.0, 8.52, 8.69], [-4.0, 7.1, 8.8], [-3.99, 5.65, 10.8], [-2.0, 9.89, 10.76], [-2.0, 8.51, 12.78], [-4.0, 7.09, 12.78], [-4.0, 5.67, 14.78], [-2.0, 9.92, 14.78], [-2.0, 8.51, 16.78], [-4.0, 7.09, 16.78], [-4.0, 5.67, 18.77], [-2.0, 9.92, 18.77], [-2.0, 8.51, 20.77], [-4.0, 7.09, 20.77], [-4.0, 5.67, 22.77], [-2.0, 9.92, 22.77], [-1.98, 8.51, 24.75], [-3.98, 7.11, 24.72], [-4.01, 5.66, 26.67], [-1.99, 10.04, 26.68], [-2.03, 8.42, 28.43], [-4.12, 7.18, 28.59], [-0.0, 10.93, 7.25], [-9.99, 4.08, 6.55], [-9.99, 2.85, 8.69], [-0.0, 1.43, 8.8], [-11.98, 11.33, 10.8], [-9.99, 4.22, 10.76], [-9.99, 2.84, 12.78], [0.0, 1.42, 12.78], [0.0, 0.0, 14.78], [-9.99, 4.25, 14.78], [-9.99, 2.84, 16.78], [0.0, 1.42, 16.78], [0.0, 0.0, 18.77], [-9.99, 4.25, 18.77], [-9.99, 2.84, 20.77], [0.0, 1.42, 20.77], [0.0, 0.0, 22.77], [-9.99, 4.25, 22.77], [-10.02, 2.86, 24.79], [-0.0, 1.43, 24.76], [-11.94, 0.08, 26.8], [-10.04, 4.28, 26.82], [-10.07, 2.54, 28.52], [-11.95, 1.11, 28.97], [-0.0, 5.25, 7.25], [-9.99, 9.75, 6.55], [-9.99, 8.52, 8.69], [-0.0, 7.1, 8.8], [-11.98, 5.65, 10.8], [-9.99, 9.89, 10.76], [-9.99, 8.51, 12.78], [0.0, 7.09, 12.78], [0.0, 5.67, 14.78], [-9.99, 9.92, 14.78], [-9.99, 8.51, 16.78], [0.0, 7.09, 16.78], [0.0, 5.67, 18.77], [-9.99, 9.92, 18.77], [-9.99, 8.51, 20.77], [0.0, 7.09, 20.77], [0.0, 5.67, 22.77], [-9.99, 9.92, 22.77], [-10.01, 8.49, 24.76], [-12.0, 7.07, 24.81], [-0.05, 5.72, 26.89], [-10.01, 9.89, 26.76], [-9.86, 8.45, 28.74], [-0.02, 7.14, 28.97], [-1.08, 1.82, 54.89], [-1.52, 9.8, 54.09], [-2.67, 0.78, 53.24], [-2.56, 3.25, 53.79], [-4.5, 10.34, 52.95], [-10.09, 1.58, 52.22], [-11.8, 9.61, 52.47], [-1.82, 6.73, 52.36], [-2.38, 9.21, 51.65], [-5.01, 1.4, 52.4], [-1.68, 0.55, 51.07], [-9.54, 9.97, 50.11], [-1.06, 3.48, 50.03], [-8.86, 1.22, 49.96], [-3.64, 9.32, 49.26], [-11.2, 0.44, 49.15], [-1.35, 8.92, 49.23], [-6.66, 11.28, 49.07], [-3.16, 1.41, 47.9], [-2.35, 3.9, 47.76], [-9.62, 0.61, 47.41], [-10.53, 8.53, 46.72], [-0.13, 3.17, 46.5], [-1.05, 11.07, 45.84], [-2.32, 2.1, 45.48], [-1.53, 4.61, 45.33], [-4.01, 0.4, 44.17], [-3.32, 8.42, 44.01], [-11.44, 11.23, 44.1], [-1.03, 8.03, 43.99], [-1.82, 10.45, 43.27], [-3.61, 2.54, 43.22], [-1.13, 1.71, 43.11], [-8.9, 11.18, 41.78], [-0.4, 4.67, 41.66], [-2.21, 8.1, 41.63], [-2.99, 10.52, 40.91], [-10.56, 1.65, 40.81], [-0.7, 10.13, 40.88], [-0.02, 6.82, 40.72], [-2.52, 2.61, 39.55], [-7.7, 10.78, 39.41], [-2.98, 7.48, 39.06], [-9.88, 9.73, 38.37], [-5.48, 10.05, 38.16], [-0.4, 0.93, 37.49], [-1.67, 3.31, 37.13], [-0.88, 5.81, 36.99], [-3.36, 1.6, 35.82], [-2.68, 9.63, 35.66], [-10.8, 1.09, 35.75], [-0.4, 9.19, 35.65], [-1.14, 0.3, 34.96], [-8.96, 9.42, 34.86], [-0.55, 2.91, 34.79], [-2.27, 6.61, 33.58], [-4.78, -0.06, 30.15], [-1.64, 9.3, 33.32], [-2.3, 0.41, 32.59], [-4.19, 8.8, 32.32], [-12.03, 11.3, 32.62], [-11.4, 8.07, 32.34], [-1.03, 3.72, 31.07], [-1.19, 6.22, 31.39], [-2.3, 8.68, 30.9], [-9.19, 10.13, 30.63], [-7.07, 7.5, 54.89], [-7.51, 4.13, 54.09], [-8.66, 6.46, 53.24], [-8.55, 8.92, 53.79], [-10.5, 4.67, 52.95], [-4.1, 7.25, 52.22], [-5.8, 3.94, 52.47], [-7.81, 1.05, 52.36], [-8.37, 3.54, 51.65], [-11.01, 7.08, 52.4], [-7.67, 6.22, 51.07], [-3.54, 4.3, 50.11], [-7.05, 9.15, 50.03], [-2.87, 6.9, 49.96], [-9.63, 3.65, 49.26], [-5.21, 6.11, 49.15], [-7.34, 3.25, 49.23], [-0.66, 5.61, 49.07], [-9.15, 7.08, 47.9], [-8.35, 9.58, 47.76], [-3.63, 6.28, 47.41], [-4.53, 2.85, 46.72], [-6.13, 8.85, 46.5], [-7.04, 5.4, 45.84], [-8.31, 7.78, 45.48], [-7.52, 10.28, 45.33], [-10.0, 6.07, 44.17], [-9.31, 2.75, 44.01], [-5.45, 5.56, 44.1], [-7.03, 2.36, 43.99], [-7.81, 4.78, 43.27], [-9.6, 8.22, 43.22], [-7.12, 7.38, 43.11], [-2.91, 5.51, 41.78], [-6.39, 10.34, 41.66], [-8.2, 2.43, 41.63], [-8.99, 4.85, 40.91], [-4.56, 7.32, 40.81], [-6.7, 4.46, 40.88], [-6.01, 1.15, 40.72], [-8.51, 8.28, 39.55], [-1.71, 5.11, 39.41], [-8.97, 1.81, 39.06], [-3.89, 4.06, 38.37], [-11.47, 4.38, 38.16], [-6.39, 6.61, 37.49], [-7.67, 8.98, 37.13], [-6.88, 0.14, 36.99], [-9.36, 7.28, 35.82], [-8.67, 3.96, 35.66], [-4.8, 6.77, 35.75], [-6.37, 3.51, 35.38], [-7.16, 6.03, 34.96], [-2.98, 3.75, 34.86], [-6.45, 8.58, 34.77], [-7.4, 0.86, 33.39], [-11.08, 5.78, 33.03], [-7.64, 3.53, 32.96], [-8.53, 5.96, 32.54], [-10.19, 3.0, 32.96], [-5.97, 5.64, 32.76], [-5.8, 2.94, 31.13], [-6.98, 9.31, 31.19], [-7.17, 0.58, 30.95], [-9.14, 2.54, 30.93], [-3.33, 5.48, 30.09]], "largest_force_eV_per_A": 0.188}, "notes_on_the_results": {"warnings": ["The slab of Nb₂Se₉ carries a field, by which its levels are put 0.17 eV lower at the interface than in its middle. The values are less sure for that.", "Alone, the slab of Nb₂Se₉ has states deep in its gap, as a face that isn't fully reconstructed does. Its bare levels, the dipole and the work may therefore be far from a real surface's, and so may the line-up where the crystals hardly bond.", "The joined cell has next to no gap in r²SCAN, so the offsets depend on how the states there are filled.", "The joined cell has rearranged, moving an atom of Se in Nb₂Se₉ by 3.3 Å, and another search could end elsewhere.", "The crystals have begun to react or mix, and the values include that. These atoms have lost at least half of their shortest bonds to their own crystal, and are bonded to the other: 2 Se of Nb₂Se₉ (from Se to As) and 1 Se of Nb₂Se₉ (from Se to Al)."]}, "run_times": ["structure search with the learned potential PET-MAD and D3 (276 atoms): 935 s on 16 vCPUs (AMD EPYC).", "r²SCAN+rVV10 potentials and edges of a bulk crystal in our DFT code, 2 runs (4 to 22 atoms): 7 to 24 s each on 16 vCPUs (AMD EPYC, Intel Xeon).", "HSE06 band edges of a bulk crystal in our DFT code (4 atoms): 9 s on 16 vCPUs (AMD EPYC).", "HSE06 band edges of a bulk crystal in our DFT code (22 atoms): 25 s on 60 vCPUs (AMD EPYC).", "r²SCAN+rVV10 relaxation of a slab in our DFT code, 2 runs (276 atoms): 1,143 to 3,492 s each on 60 vCPUs (Intel Xeon).", "r²SCAN+rVV10 single point of a slab in our DFT code, 2 runs (276 atoms): 331 to 345 s each on 60 vCPUs (Intel Xeon).", "r²SCAN+rVV10 relaxation of a slab in our DFT code, 3 runs (132 to 144 atoms): 385 to 702 s each on 16 vCPUs (Intel Xeon).", "r²SCAN+rVV10 single point of a slab in our DFT code, 3 runs (132 to 144 atoms): 111 to 299 s each on 16 vCPUs (Intel Xeon).", "r²SCAN+rVV10 relaxation of a slab in our DFT code, with no result as it stopped with an error, 4 runs: 692 to 1,002 s each on 16 vCPUs (Intel Xeon).", "r²SCAN+rVV10 single point of a slab in our DFT code, with no result as it stopped with an error, 4 runs: 379 to 1,095 s each on 16 vCPUs (Intel Xeon)."]}